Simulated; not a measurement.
{"formula": "Ba2Nb2O7", "space_group": "Cmc2_1", "property": "Bader charges", "method": {"name": "r²SCAN, with Bader's analysis of the density", "program": "our DFT code", "known_error": "In our tests on over 100 crystals, our DFT code's and VASP's mean charges of an element differed by 0.01 e in the median, and by about 0.3 e at most, in perchlorates, where our DFT code's match a calculation with all the electrons."}, "notes": ["Sites are numbered by element in the order of the structure's list, and are given only where an element's atoms differ by 0.05 e or more.", "A Bader charge is not an oxidation state: in a salt it's usually smaller, and in an alloy it also counts how the atoms share the space.", "Our own script averages the atoms' charges, and gives any maximum of the density on a bond between two like atoms of a non-metal or metalloid to those atoms.", "The remaining notes are on the crystal's structure and ground state.", "In a wide-gap oxide of Ti, V, Nb, Ta, Mo or W, the gap in r²SCAN is typically 0 to 15% below the measured edge of absorption, by our tests."], "values": {"mean_charges_e": {"Ba": 1.62, "Nb": 2.79, "O": -1.26}, "charges_of_unlike_sites_e": {"O1": -1.3, "O2": -1.29, "O3": -1.23, "O4": -1.18, "O5": -1.21, "O6": -1.31, "O7": -1.31}, "mean_basin_volumes_Å3": {"Ba": 22.6, "Nb": 9.5, "O": 14.4}}, "structure": {"cell": {"a": 4.018, "b": 27.274, "c": 6.018}, "sites": [["Ba", "4a", 0, 0.0514, 0], ["Ba", "4a", 0, 0.2008, 0.4281], ["Nb", "4a", 0, 0.3364, 0.4514], ["Nb", "4a", 0, 0.4389, 0.9934], ["O", "4a", 0, 0.0531, 0.5241], ["O", "4a", 0, 0.1528, 0.9835], ["O", "4a", 0, 0.2873, 0.6638], ["O", "4a", 0, 0.2968, 0.2121], ["O", "4a", 0, 0.3906, 0.7827], ["O", "4a", 0, 0.403, 0.2787], ["O", "4a", 0, 0.4942, 0.7898]], "relaxed_in": "r²SCAN", "starting_structure": "a guess, made by putting other elements into another crystal's structure, and relaxing or resizing it with learned potentials"}, "ground_state": {"method": "r²SCAN", "program": "our DFT code", "energy_above_hull_meV_per_atom": 10, "magnetic_order": "none"}, "run_times": {"this_property": ["Our DFT code, r²SCAN single point with Bader charges (22 atoms, 120 k-points): 60 s on 4 vCPUs (AMD EPYC)."]}}